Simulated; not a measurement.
{"property": "how strain changes a point defect's energies", "host": "hexagonal La2O3", "formula": "La2O3", "defect": "Sn on a site of La", "symbol": "Sn_La", "method": "Plane-wave PAW DFT, in a supercell of 120 sites with one k-point away from Γ, Gaussian smearing of 0.01 eV and no symmetry, at 0 K and without vibrations, dispersion or spin–orbit coupling. Each charge starts from its own lowest site, structure and spin, which a search of many sites, rebonded shapes and random moves had found in r²SCAN and HSE06, without strain. HSE06 relaxed the atoms to 0.005 eV/Å without strain, and to 0.01 at each strain of the series. DD-r²SCAN and r²SCAN each moved the atoms again, without strain. Each method has its own lattice and elastic constants, and its cutoff's middle is 510 eV in HSE06, 570 eV in DD-r²SCAN and 570 eV in r²SCAN. DD-r²SCAN is a dielectric-dependent global hybrid on r²SCAN, whose 22.5% of exact exchange is the inverse of r²SCAN's optical permittivity. Each relaxed cell was searched for lower electronic states. A strained one starts from the unstrained structure and magnetic order, so another form may come lower under strain. Dipoles come from the stress less the perfect supercell's, averaged over the defect's own symmetry. Charged formation energies have Kumagai and Oba's correction, with r²SCAN's static permittivity and its slope in the strain. Their dipoles take the band edge's own slope, in place of the program's estimated offset.", "known_error": "Against measurements, and as a share of their mean size, HSE06 missed the volumes of 12 dopants in Si, Ge, GaAs and diamond by 20% on average, the pressure shifts of 16 levels in Si, Ge, GaAs and InP by 19%, and the traceless dipoles of 6 defects in Si and diamond by 26%, with every clear sign right. Most of those levels' shifts are largely the band's own. No other host was checked, and so no oxide or nitride.", "definitions": "Strain and stress are positive in tension. The conventional cell's a lies along x and its b in the plane of x and y, and tensors are listed as xx, yy, zz, yz, xz and xy. The elastic dipole is minus the formation energy's slope in the strain, with the atoms' chemical potentials fixed. The relaxation volume is that energy's slope in the pressure, where 1 Å³ is 6.24 meV/GPa. It's the crystal's change of volume at a fixed number of sites. An atom's listed neighbours are only its nearest, and may leave out bonds that are over about a tenth longer. A charged defect's values depend on where its electrons go, and have the Fermi level tied to the valence band's top unless they name the conduction band. Where a strain splits either edge, dipoles and slopes take its mean, while the series takes the highest valence state and the lowest conduction one. In this host two valleys of the valence band's top are nearly level, so its slope is a blend of theirs. Under biaxial strain the crystal is a film on the named plane with a free face, and under uniaxial stress a bar along the named direction with free sides, both by linear elasticity. Slopes are for the printed orientation under each equivalent plane or direction. The series takes at each sign the one that lowers the energy most, as if the defect could turn. Each charge is oriented and turned by itself, so the difference of two charges' printed slopes needn't be a level's. The values hold only for the printed form and its copies under the host's symmetry. Any form on an unlike site or along an unlike bond wasn't strained, though it can lie close in energy and have slopes of the other sign.", "notes": ["By the search it can also take the charge -3, at which it wasn't strained."], "host_crystal": {"space_group": "P-3m1", "a_b_c_Å": {"HSE06": [3.919, 3.919, 6.139], "DD-r²SCAN": [3.923, 3.923, 6.111], "r²SCAN": [3.935, 3.935, 6.127]}, "volume_per_atom_Å3": {"HSE06": 16.33, "DD-r²SCAN": 16.29, "r²SCAN": 16.43}, "bulk_modulus_GPa": {"HSE06": 117, "DD-r²SCAN": 121, "r²SCAN": 116}, "elastic_constants_in_HSE06_GPa": {"C11": 215, "C12": 127, "C13": 83, "C14": 35, "C24": -35, "C33": 138, "C44": 63, "C56": 35, "C66": 44}, "band_gap_eV": {"HSE06": 5.28, "DD-r²SCAN": 6.05, "r²SCAN": 4.23}, "gap_under_pressure_meV_per_GPa": {"HSE06": 5.2, "DD-r²SCAN": 3.0, "r²SCAN": 1.8}, "dipole_to_add_per_unit_charge_for_the_conduction_band_in_HSE06_eV": [3.6, 3.6, -1.3, 0.0, 0.0, 0.0]}, "states": [{"charge": 1, "net_spin_μB": 0, "structure_in_HSE06": {"point_group_within_0.1_Å": "m", "in_words": "One Sn has 6 O at 2.10 to 2.17 Å, and lies 0.22 Å from a site of La, which in the perfect crystal has 7 neighbours at a mean 2.53 Å. The host's other largest moves are O by 1.09 Å, O by 0.47 Å, O by 0.47 Å and O by 0.46 Å.", "nearest_atoms_Å": ["Sn 0.00 0.00 0.00", "O 1.59 0.91 -1.03", "O 0.00 -1.84 -1.01", "O -1.59 0.91 -1.03", "O 1.58 -0.90 1.19", "O -1.58 -0.90 1.19", "O 0.00 1.83 1.16", "O 0.00 0.00 -3.76"]}, "Bader_charges_and_volumes_in_HSE06": "Sn +2.48 e and 10.8 Å³; the perfect host's La +2.13 e and 18.6 Å³; the perfect host's O -1.42 e and 14.8 Å³", "elastic_dipole_eV": {"HSE06": [-5.6, -5.5, 2.2, -0.6, 0.0, 0.0], "DD-r²SCAN": [-7.8, -7.8, 1.2, 0.0, 0.0, 0.0], "r²SCAN": [-7.2, -7.2, 2.1, 0.0, 0.0, 0.0]}, "relaxation_volume_Å3": {"HSE06": -1.1, "DD-r²SCAN": -2.7, "r²SCAN": -1.8}, "relaxation_volume_with_the_Fermi_level_at_the_conduction_band_Å3": {"HSE06": -0.2, "DD-r²SCAN": -2.2, "r²SCAN": -1.5}, "slopes_of_the_formation_energy": {"meV_per_%_of_biaxial_strain": {"(0 0 1)": {"HSE06": 138, "DD-r²SCAN": 171, "r²SCAN": 171}}, "meV_per_%_of_strain_under_uniaxial_stress": {"[1 0 0]": {"HSE06": 19, "DD-r²SCAN": 33, "r²SCAN": 33}, "[1 1 0], [0 1 0]": {"HSE06": 26, "DD-r²SCAN": 33, "r²SCAN": 33}}}}, {"charge": -1, "net_spin_μB": 0, "structure_in_HSE06": {"point_group_within_0.1_Å": "3m", "in_words": "One Sn has 4 O at 2.18 to 2.29 Å, and lies 0.16 Å from a site of La, which in the perfect crystal has 7 neighbours at a mean 2.53 Å. The host's other largest moves are O by 0.39 Å, O by 0.38 Å and O by 0.38 Å.", "nearest_atoms_Å": ["Sn 0.00 0.00 0.00", "O 0.00 -0.01 2.18", "O 0.00 2.23 0.50", "O 1.94 -1.11 0.49", "O -1.94 -1.11 0.49", "O 0.00 -2.64 -1.72", "O 2.29 1.33 -1.72", "O -2.29 1.33 -1.72"]}, "Bader_charges_and_volumes_in_HSE06": "Sn +1.39 e and 20.2 Å³", "elastic_dipole_eV": {"HSE06": [3.0, 3.0, 1.2, 0.0, 0.0, 0.0], "DD-r²SCAN": [2.2, 2.2, 0.5, 0.0, 0.0, 0.0], "r²SCAN": [2.8, 2.8, 0.1, 0.0, 0.0, 0.0]}, "relaxation_volume_Å3": {"HSE06": 2.6, "DD-r²SCAN": 1.5, "r²SCAN": 1.4}, "relaxation_volume_with_the_Fermi_level_at_the_conduction_band_Å3": {"HSE06": 1.8, "DD-r²SCAN": 1.0, "r²SCAN": 1.2}, "slopes_of_the_formation_energy": {"meV_per_%_of_biaxial_strain": {"(0 0 1)": {"HSE06": -46, "DD-r²SCAN": -38, "r²SCAN": -55}}, "meV_per_%_of_strain_under_uniaxial_stress": {"[1 0 0], [1 1 0], [0 1 0]": {"HSE06": -8, "DD-r²SCAN": -7, "r²SCAN": -10}}}}], "levels": [{"transition": "(+1/-1)", "above_the_valence_band_eV": {"HSE06": 2.98, "DD-r²SCAN": 3.49, "r²SCAN": 2.24}, "growth_of_its_distance_from_the_valence_band_meV_per_GPa": {"HSE06": 12, "DD-r²SCAN": 13, "r²SCAN": 10}, "growth_of_its_distance_from_the_conduction_band_meV_per_GPa": {"HSE06": -6, "DD-r²SCAN": -10, "r²SCAN": -8}}], "agreement_of_the_methods": "Each of the defect's volumes and slopes has 3 methods. Of the 11 that aren't close to zero, they agree on every sign, and their range is a median 38% of the largest size. They agree on the order of the charges' volumes.", "series_in_HSE06": {"hydrostatic_pressure": {"volume_change_%": [-1.5, 0.0, 1.5], "pressure_GPa": [1.81, 0.0, -1.7], "band_gap_eV": [5.284, 5.28, 5.272], "charge_+1": {"change_in_formation_energy_meV": [-18, 0, 2], "the_same_at_the_conduction_band_meV": [-14, 0, -6], "mean_distance_from_Sn_to_its_6_nearest_O_Å": [2.132, 2.135, 2.138]}, "charge_-1": {"change_in_formation_energy_meV": [20, 0, -33], "mean_distance_from_Sn_to_its_4_nearest_O_Å": [2.252, 2.26, 2.267]}, "(+1/-1)_above_the_valence_band_eV": [3.001, 2.982, 2.964]}, "biaxial_strain_on_(0 0 1)": {"strain_%": [-2.0, -1.0, 0.0, 1.0, 2.0], "stress_GPa": [-5.24, -2.52, 0.0, 2.3, 4.39], "volume_change_per_unit_strain": 0.79, "band_gap_eV": [5.377, 5.353, 5.28, 5.163, 5.05], "rise_of_the_valence_top_beyond_its_mean_slope_meV": [62, 15, 0, 29, 56], "charge_+1": {"change_in_formation_energy_meV": [-274, -139, 0, 150, 259], "the_same_at_the_conduction_band_meV": [-177, -65, 0, 33, 29], "mean_distance_from_Sn_to_its_6_nearest_O_Å": [2.129, 2.133, 2.135, 2.137, 2.138]}, "charge_-1": {"change_in_formation_energy_meV": [1, 24, 0, -82, -176], "mean_distance_from_Sn_to_its_4_nearest_O_Å": [2.237, 2.248, 2.26, 2.273, 2.287]}, "(+1/-1)_above_the_valence_band_eV": [3.12, 3.063, 2.982, 2.866, 2.765]}, "uniaxial_stress_along_[1 0 0]_unless_another_is_named": {"strain_%": [-1.0, 0.0, 1.0], "stress_GPa": [-0.83, 0.0, 0.81], "volume_change_per_unit_strain": 0.13, "band_gap_eV": [5.257, 5.28, 5.249], "rise_of_the_valence_top_beyond_its_mean_slope_meV": [35, 0, 14], "charge_+1": {"direction": ["[1 1 0]", null, "[1 0 0]"], "change_in_formation_energy_meV": [1, 0, 24], "the_same_at_the_conduction_band_meV": [-22, 0, -7], "mean_distance_from_Sn_to_its_6_nearest_O_Å": [2.135, 2.135, 2.135]}, "charge_-1": {"change_in_formation_energy_meV": [-32, 0, -21], "mean_distance_from_Sn_to_its_4_nearest_O_Å": [2.257, 2.26, 2.262]}, "(+1/-1)_above_the_valence_band_eV": [2.966, 2.982, 2.959]}}, "run_times": ["HSE06 relaxation and search for lower states of the perfect supercell, in the DFT code (120 atoms): 48 s on one H200.", "HSE06 relaxation and search for lower states, in the DFT code, 2 runs (120 atoms): 33 to 37 s each on one H200.", "HSE06 relaxations and searches for lower states under strain of the perfect supercell, in the DFT code, 4 runs (120 atoms): 49 to 87 s each on one H200.", "HSE06 relaxations and searches for lower states under strain, in the DFT code, 2 runs (120 atoms): 167 to 174 s each on one H200.", "DD-r²SCAN relaxation and search for lower states of the perfect supercell, in the DFT code (120 atoms): 39 s on one H200.", "DD-r²SCAN relaxation and search for lower states, in the DFT code (120 atoms): 46 s on one H100.", "DD-r²SCAN relaxation and search for lower states, in the DFT code (120 atoms): 39 s on one H200.", "r²SCAN relaxation and search for lower states of the perfect supercell, in the DFT code (120 atoms): 177 s on 8 vCPUs (AMD EPYC).", "r²SCAN relaxation and search for lower states, in the DFT code, 2 runs (120 atoms): 403 to 447 s each on 8 vCPUs (Intel Xeon)."]}